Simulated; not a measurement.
{"material": "I4/mmm TaNi₂(110) on F-43m CuBr(110)", "family": "metals on semiconductors and insulators", "design": {"substrate": "CuBr", "film": "TaNi2", "fit": 1}, "method": "One abrupt interface between two stoichiometric slabs in vacuum, at 0 K, with the film strained to the substrate. Indices are on the axes of each space group's standard setting. Each crystal was relaxed beforehand in r²SCAN+rVV10 in VASP. The learned potential PET-MAD ranked its faces and endings, and with D3 chose the arrangement, and but for magnetic metals and some other magnets set the film's thinning and inner displacements and each slab's far face, which DFT holds as they are. r²SCAN+rVV10 in our DFT code (PAW, 480 eV, dipole correction) relaxed up to 6 Å on each side of the interface, and the same atoms of each slab alone, for up to three pairs of endings. The values are those of the pair with the highest work of separation less the cost of its two cuts, which is the potential's less what the bare slabs gain in DFT. Band edges are those of the unstrained bulk crystals in HSE06, plus any spin–orbit shift from r²SCAN in VASP, lined up by the atoms' potentials in each slab's middle, and followed to the interface along any field there.", "check_against_measurements": {"summary": "The barriers were compared with published measurements on 249 pairs, whatever face was measured and with a pair's two barriers related by its measured gap, and were 0.45 eV off for electrons and 0.53 for holes (root mean square), with the largest misses on wide gaps. Their differences between two substrates under one metal beat predicting none, though for electrons only narrowly without the gaps of over 5 eV, but those between two metals on one substrate didn't: they were 0.44 eV off against 0.38, though 70% of those measured at 0.2 eV or more had the right sign. The works were compared with those of 62 pairs, mostly from liquid drops on ceramics or glass and then raised by 28% (the median by which the solid metals' calculated surface energies exceed their liquids' measured surface tensions), and were 0.76 J/m² too high on average, most of all on nitrides, SiC and diamond, and their differences were worse than predicting none (1.04 against 0.54 J/m²). The dipole is unchecked. Where two metals' barriers were calculated to differ by 0.65 eV or more, the measured difference was typically a third of that, so a ranking of metals is the calculation's, and may not hold in real contacts. The 25 electron barriers that were calculated at 0.6 eV or less, with 1.5 eV or more for holes, were 0.5 eV too low on average. About a fifth of the library was added after this comparison: most of its magnets, ordered alloys and semimetals, every crystal of over 24 atoms, and those with Pr, Nd or a noble gas. Eleven electron barriers with those metals, seven of them Cr's, were then 0.77 eV off, or 0.43 without Cr on BN, which was 2.2 eV too low. Three more were stopped unfinished.", "properties": {"electron barrier": {"bar": "missed, with an error in a change of substrate of 0.63 eV, against a bar of 0.40 and 1.31 for predicting no change", "least_change_taken_as_resolved": "0.65 eV"}, "hole barrier": {"bar": "missed, with an error in a change of substrate of 0.80 eV, against a bar of 0.40 and 1.71 for predicting no change", "least_change_taken_as_resolved": "0.8 eV"}}, "failed": {"a barrier's change between two metals on one substrate": "an error of 0.44 eV, against a bar of 0.40 and 0.38 for predicting no change", "work of separation": "an error in a change of 1.04 J/m², against a bar of 0.45 and 0.54 for predicting no change"}}, "known_limit": "Against measurements of liquid metals on crystals with a gap, this method's works of separation did worse than predicting no change. They are those of ideal, clean faces, and can be many times the measured ones, above all on diamond, SiC and nitrides. Our DFT code often warns that a k-mesh, which is shifted off Γ, lacks the crystal's symmetry. For 107 bulk crystals with that warning, the HSE06 gaps were within 0.1 eV of VASP's. Its effect on the slabs is untested.", "warnings": ["Nothing tests how far the two crystals would react in time, or whether this interface could be grown. Other faces, endings or oxygen contents can give very different values."], "caution": "Some of these results are doubtful; see the notes after them.", "substrate": {"formula": "CuBr", "space_group": "F-43m", "lattice_lengths_A": [5.624, 5.624, 5.624], "face": "(110)", "cells_in_the_ending": 1, "outer_planes_before_relaxing": "CuBr, CuBr at 2.0 Å", "on_the_relaxed_bare_face": "each element's outermost atom lies at a depth of 0.0 Å for Br and 1.3 Å for Cu", "hse06_gap_eV": 2.19, "r2scan_rvv10_gap_without_spin_orbit_coupling_eV": 0.88, "spin_orbit_coupling_included": true, "bare_ionisation_energy_eV": 5.9, "bare_electron_affinity_eV": 3.71}, "film": {"formula": "TaNi2", "space_group": "I4/mmm", "lattice_lengths_A": [3.135, 3.135, 7.807], "face": "(110)", "cells_in_the_ending": 1, "outer_planes_before_relaxing": "TaNi₂, TaNi₂ at 2.2 Å", "on_the_relaxed_bare_face": "each element's outermost atom lies at a depth of 0.0 Å for Ta and 0.1 Å for Ni", "note": "The lattice lengths are the unstrained crystal's, and the bare levels the strained film's.", "bare_work_function_eV": 4.84}, "fit": "5 cells of TaNi₂(110) on 4 of CuBr(110), with [001] along [1-10], in 89.4 Å² and 186 atoms; the film is strained by +1.9% and +1.5% in the plane and −0.9% along its normal", "values": {"electron_barrier_eV": 1.34, "hole_barrier_eV": 0.85, "work_of_separation_J_per_m2": 2.02, "shortest_distance_across_A": 2.35, "interface_dipole_eV": -0.2}, "standard_errors": {"electron_barrier_eV": 0.2, "hole_barrier_eV": 0.2, "interface_dipole_eV": 0.2}, "definitions": {"electron_barrier_eV": "The substrate's conduction edge less the Fermi level.", "hole_barrier_eV": "The Fermi level less the substrate's valence edge.", "work_of_separation_J_per_m2": "The energy to part the interface into two relaxed slabs, with the film still strained.", "shortest_distance_across_A": "The shortest distance between an atom of the substrate and one of the film.", "interface_dipole_eV": "How far joining raises the film's levels against the substrate's, from where a common vacuum level puts them.", "standard_errors": "Rough allowances for tied endings, a field in a slab, charge in r²SCAN's bands or a semimetal's gap on the k-mesh. They aren't statistical, and leave out the method's own error."}, "search": ["the learned potential PET-MAD, with D3's dispersion, relaxed 32 placings, and has a work of separation of 2.14 J/m² for this one", "CuBr ends, before relaxing and in one cell of its face, in CuBr, CuBr at 2.0 Å", "TaNi₂ ends, before relaxing and in one cell of its face, in TaNi₂, TaNi₂ at 2.2 Å"], "other_endings": [], "bonding": "shortest distance across 2.35 Å (Ni–Cu, the film's atom first); contacts within 1.17 times their covalent radii and 0.7 Å of both atoms' shortest: Ni–Cu 13.4 per nm² at 2.35–2.57 Å, Ni–Br 2.2 per nm² at 2.49 Å, Ta–Br 4.5 per nm² at 2.54–2.80 Å, Ta–Cu 11.2 per nm² at 2.62–3.00 Å", "structure": {"cell_A": [[-7.953, 0.0, 0.0], [-3.976, -11.247, 0.0], [0.0, 0.0, 48.0]], "symbols": "Cu Br Cu Br Cu Br Cu Br Cu Br Cu Br Cu Br Cu Br Cu Br Cu Br Cu Br Cu Br Cu Br Cu Br Cu Br Cu Br Cu Br Cu Br Cu Br Cu Br Cu Br Cu Br Cu Br Cu Br Cu Br Cu Br Cu Br Cu Br Cu Br Cu Br Cu Br Cu Br Cu Br Cu Br Cu Br Cu Br Cu Br Cu Br Cu Br Cu Br Cu Br Cu Br Cu Br Cu Br Cu Br Cu Br Cu Br Cu Br Ta Ni Ni Ta Ni Ni Ta Ni Ni Ta Ni Ni Ta Ni Ni Ta Ni Ni Ta Ni Ni Ta Ni Ni Ta Ni Ni Ta Ni Ni Ta Ni Ni Ta Ni Ni Ta Ni Ni Ta Ni Ni Ta Ni Ni Ta Ni Ni Ta Ni Ni Ta Ni Ni Ta Ni Ni Ta Ni Ni Ta Ni Ni Ta Ni Ni Ta Ni Ni Ta Ni Ni Ta Ni Ni Ta Ni Ni Ta Ni Ni Ta Ni Ni Ta Ni Ni Ta Ni Ni", "substrate_atoms": 96, "positions_from_the_learned_potential_A": [[-5.94, -2.32, 7.79], [-7.93, -1.78, 6.52], [-7.94, -6.23, 8.56], [-5.95, -4.62, 8.67], [-5.96, -2.94, 10.35], [-7.95, -1.58, 10.77], [-7.95, -5.62, 12.6], [-5.96, -4.22, 12.6], [-5.96, -2.81, 14.59], [-7.95, -1.41, 14.59], [-7.95, -5.62, 16.58], [-5.96, -4.22, 16.58], [-5.96, -2.81, 18.56], [-7.95, -1.41, 18.56], [-7.95, -5.62, 20.55], [-5.96, -4.22, 20.55], [-5.96, -2.81, 22.54], [-7.95, -1.41, 22.54], [-7.97, -5.61, 24.57], [-5.97, -4.2, 24.51], [-5.98, -2.33, 26.24], [-8.16, -1.42, 26.36], [-7.74, -6.06, 28.7], [-5.97, -3.97, 28.11], [-1.96, -2.32, 7.79], [-3.95, -1.78, 6.52], [-3.96, -6.23, 8.56], [-1.97, -4.62, 8.67], [-1.98, -2.94, 10.35], [-3.97, -1.58, 10.77], [-3.98, -5.62, 12.6], [-1.99, -4.22, 12.6], [-1.99, -2.81, 14.59], [-3.98, -1.41, 14.59], [-3.98, -5.62, 16.58], [-1.99, -4.22, 16.58], [-1.99, -2.81, 18.56], [-3.98, -1.41, 18.56], [-3.98, -5.62, 20.55], [-1.99, -4.22, 20.55], [-1.99, -2.81, 22.54], [-3.98, -1.41, 22.54], [-3.97, -5.61, 24.57], [-2.0, -4.26, 24.43], [-2.0, -2.41, 28.64], [-3.79, -1.43, 26.37], [-4.21, -6.05, 28.69], [-2.0, -4.65, 27.79], [-5.94, -7.94, 7.79], [-7.93, -7.4, 6.52], [-3.96, -0.6, 8.56], [-5.95, -10.24, 8.67], [-5.96, -8.56, 10.35], [-7.95, -7.21, 10.77], [-3.98, 0.0, 12.6], [-5.96, -9.84, 12.6], [-5.96, -8.44, 14.59], [-7.95, -7.03, 14.59], [-7.95, -11.25, 16.58], [-5.96, -9.84, 16.58], [-5.96, -8.44, 18.56], [-7.95, -7.03, 18.56], [-3.98, 0.0, 20.55], [-5.96, -9.84, 20.55], [-5.96, -8.44, 22.54], [-7.95, -7.03, 22.54], [-7.95, -11.1, 24.45], [-5.98, -9.77, 24.55], [-5.97, -7.49, 27.8], [-7.95, -7.18, 26.43], [-4.26, -1.34, 28.72], [-5.97, -9.88, 28.58], [-9.92, -7.94, 7.79], [-3.95, -7.4, 6.52], [-7.94, -0.6, 8.56], [-9.93, -10.24, 8.67], [-9.94, -8.56, 10.35], [-3.97, -7.21, 10.77], [0.0, 0.0, 12.6], [-9.94, -9.84, 12.6], [-9.94, -8.44, 14.59], [-3.98, -7.03, 14.59], [-11.93, -11.25, 16.58], [-9.94, -9.84, 16.58], [-9.94, -8.44, 18.56], [-3.98, -7.03, 18.56], [0.0, 0.0, 20.55], [-9.94, -9.84, 20.55], [-9.94, -8.44, 22.54], [-3.98, -7.03, 22.54], [-4.0, -11.09, 24.44], [-9.95, -9.82, 24.48], [-9.95, -7.43, 28.66], [-4.0, -7.18, 26.43], [-7.69, -1.36, 28.72], [-9.95, -9.82, 27.95], [-5.97, -5.17, 41.48], [-8.65, -5.17, 41.42], [-7.27, -2.92, 41.42], [-5.98, -2.92, 39.33], [-8.65, -2.92, 39.35], [-7.28, -5.17, 39.34], [-5.98, -5.17, 37.14], [-8.63, -5.17, 37.14], [-7.29, -2.91, 37.14], [-5.98, -2.85, 34.96], [-8.62, -2.79, 34.94], [-7.31, -5.04, 34.98], [-5.97, -5.18, 32.83], [-8.67, -5.25, 32.78], [-7.27, -3.0, 32.71], [-5.97, -2.72, 30.5], [-8.61, -2.68, 30.67], [-7.3, -4.92, 30.79], [-9.95, -7.42, 41.48], [-4.67, -7.42, 41.42], [-3.3, -5.16, 41.42], [-2.0, -5.17, 39.33], [-4.67, -5.17, 39.35], [-3.3, -7.42, 39.34], [-9.95, -7.42, 37.14], [-4.66, -7.42, 37.14], [-3.31, -5.16, 37.14], [-2.0, -5.1, 34.96], [-4.64, -5.04, 34.98], [-3.33, -7.3, 34.96], [-9.95, -7.43, 32.78], [-4.68, -7.5, 32.75], [-3.28, -5.25, 32.77], [-2.0, -5.04, 30.43], [-4.65, -4.92, 30.79], [-3.33, -7.21, 30.7], [-5.97, -0.67, 41.48], [-0.7, -0.67, 41.42], [-11.25, -9.66, 41.42], [-9.95, -9.67, 39.33], [-4.67, -9.67, 39.35], [-7.28, -0.67, 39.34], [-5.98, -0.67, 37.14], [-0.68, -0.68, 37.14], [-11.27, -9.65, 37.14], [-9.95, -9.59, 34.94], [-4.64, -9.54, 34.93], [-7.3, -0.54, 35.0], [-5.98, -0.68, 32.85], [-0.71, -0.75, 32.82], [-11.26, -9.74, 32.68], [-9.95, -9.52, 30.48], [-4.66, -9.43, 30.64], [-7.3, -0.42, 30.82], [-5.97, -9.67, 41.48], [-8.65, -9.67, 41.42], [-7.27, -7.41, 41.42], [-5.98, -7.42, 39.33], [-8.65, -7.42, 39.35], [-7.28, -9.66, 39.34], [-5.98, -9.67, 37.14], [-8.63, -9.67, 37.14], [-7.29, -7.4, 37.14], [-5.98, -7.36, 34.96], [-8.62, -7.3, 34.96], [-7.31, -9.54, 34.93], [-5.98, -9.68, 32.76], [-8.63, -9.74, 32.68], [-7.27, -7.5, 32.75], [-5.97, -7.16, 30.52], [-8.62, -7.21, 30.7], [-7.29, -9.43, 30.63], [-2.0, -2.92, 41.48], [-4.67, -2.92, 41.42], [-3.3, -0.67, 41.42], [-2.0, -0.67, 39.33], [-4.67, -0.67, 39.35], [-3.3, -2.92, 39.34], [-2.0, -2.92, 37.14], [-4.66, -2.93, 37.14], [-3.31, -0.66, 37.14], [-2.0, -0.6, 34.97], [-4.65, -0.54, 35.0], [-3.33, -2.79, 34.94], [-2.0, -2.95, 32.76], [-4.67, -3.0, 32.72], [-3.29, -0.75, 32.83], [-2.0, -0.56, 30.54], [-4.65, -0.42, 30.83], [-3.33, -2.68, 30.67]], "relaxed_positions_A": [[-5.94, -2.32, 7.79], [-7.93, -1.78, 6.52], [-7.94, -6.23, 8.56], [-5.95, -4.62, 8.67], [-5.96, -2.94, 10.35], [-7.95, -1.58, 10.77], [-7.95, -5.62, 12.6], [-5.96, -4.22, 12.6], [-5.96, -2.81, 14.59], [-7.95, -1.41, 14.59], [-7.95, -5.62, 16.58], [-5.96, -4.22, 16.58], [-5.96, -2.81, 18.56], [-7.95, -1.41, 18.56], [-7.95, -5.62, 20.55], [-5.96, -4.22, 20.55], [-5.96, -2.81, 22.54], [-7.95, -1.41, 22.54], [-7.95, -5.58, 24.56], [-5.97, -4.16, 24.55], [-5.97, -2.24, 26.47], [-8.17, -1.38, 26.34], [-7.79, -6.08, 28.67], [-5.97, -4.02, 28.1], [-1.96, -2.32, 7.79], [-3.95, -1.78, 6.52], [-3.96, -6.23, 8.56], [-1.97, -4.62, 8.67], [-1.98, -2.94, 10.35], [-3.97, -1.58, 10.77], [-3.98, -5.62, 12.6], [-1.99, -4.22, 12.6], [-1.99, -2.81, 14.59], [-3.98, -1.41, 14.59], [-3.98, -5.62, 16.58], [-1.99, -4.22, 16.58], [-1.99, -2.81, 18.56], [-3.98, -1.41, 18.56], [-3.98, -5.62, 20.55], [-1.99, -4.22, 20.55], [-1.99, -2.81, 22.54], [-3.98, -1.41, 22.54], [-3.99, -5.58, 24.56], [-1.99, -4.25, 24.44], [-2.0, -2.4, 28.73], [-3.77, -1.38, 26.34], [-4.15, -6.08, 28.67], [-2.0, -4.6, 27.81], [-5.94, -7.94, 7.79], [-7.93, -7.4, 6.52], [-3.96, -0.6, 8.56], [-5.95, -10.24, 8.67], [-5.96, -8.56, 10.35], [-7.95, -7.21, 10.77], [-3.98, 0.0, 12.6], [-5.96, -9.84, 12.6], [-5.96, -8.44, 14.59], [-7.95, -7.03, 14.59], [-7.95, -11.25, 16.58], [-5.96, -9.84, 16.58], [-5.96, -8.44, 18.56], [-7.95, -7.03, 18.56], [-3.98, 0.0, 20.55], [-5.96, -9.84, 20.55], [-5.96, -8.44, 22.54], [-7.95, -7.03, 22.54], [-7.94, -11.06, 24.41], [-5.97, -9.73, 24.57], [-5.97, -7.43, 27.67], [-7.99, -7.15, 26.42], [-4.28, -1.42, 28.68], [-5.97, -9.78, 28.64], [-9.92, -7.94, 7.79], [-3.95, -7.4, 6.52], [-7.94, -0.6, 8.56], [-9.93, -10.24, 8.67], [-9.94, -8.56, 10.35], [-3.97, -7.21, 10.77], [0.0, 0.0, 12.6], [-9.94, -9.84, 12.6], [-9.94, -8.44, 14.59], [-3.98, -7.03, 14.59], [-11.93, -11.25, 16.58], [-9.94, -9.84, 16.58], [-9.94, -8.44, 18.56], [-3.98, -7.03, 18.56], [0.0, 0.0, 20.55], [-9.94, -9.84, 20.55], [-9.94, -8.44, 22.54], [-3.98, -7.03, 22.54], [-4.0, -11.06, 24.41], [-9.95, -9.79, 24.5], [-9.95, -7.48, 28.72], [-3.96, -7.15, 26.42], [-7.67, -1.42, 28.68], [-9.95, -9.85, 27.96], [-5.97, -5.18, 41.5], [-8.65, -5.18, 41.44], [-7.27, -2.93, 41.44], [-5.97, -2.93, 39.35], [-8.65, -2.93, 39.36], [-7.28, -5.18, 39.36], [-5.97, -5.18, 37.16], [-8.63, -5.19, 37.16], [-7.29, -2.92, 37.16], [-5.97, -2.88, 34.97], [-8.62, -2.82, 34.97], [-7.31, -5.07, 34.99], [-5.97, -5.2, 32.82], [-8.67, -5.26, 32.76], [-7.26, -3.02, 32.74], [-5.97, -2.77, 30.52], [-8.59, -2.7, 30.7], [-7.31, -4.97, 30.78], [-9.95, -7.43, 41.5], [-4.67, -7.43, 41.44], [-3.29, -5.18, 41.44], [-2.0, -5.18, 39.35], [-4.67, -5.18, 39.36], [-3.3, -7.43, 39.36], [-9.95, -7.43, 37.16], [-4.66, -7.44, 37.16], [-3.31, -5.17, 37.16], [-2.0, -5.12, 34.96], [-4.64, -5.06, 34.99], [-3.33, -7.32, 34.98], [-9.95, -7.45, 32.78], [-4.68, -7.52, 32.75], [-3.28, -5.27, 32.76], [-2.0, -5.05, 30.46], [-4.63, -4.97, 30.77], [-3.34, -7.23, 30.71], [-5.97, -0.68, 41.5], [-0.7, -0.68, 41.44], [-11.25, -9.68, 41.44], [-9.95, -9.68, 39.35], [-4.67, -9.68, 39.36], [-7.28, -0.68, 39.36], [-5.97, -0.68, 37.16], [-0.68, -0.69, 37.16], [-11.27, -9.67, 37.16], [-9.95, -9.61, 34.96], [-4.64, -9.56, 34.96], [-7.3, -0.56, 35.01], [-5.97, -0.7, 32.84], [-0.71, -0.77, 32.81], [-11.25, -9.78, 32.71], [-9.95, -9.57, 30.49], [-4.64, -9.47, 30.72], [-7.3, -0.47, 30.8], [-5.97, -9.68, 41.5], [-8.65, -9.68, 41.44], [-7.27, -7.43, 41.44], [-5.97, -7.43, 39.35], [-8.65, -7.43, 39.36], [-7.28, -9.68, 39.36], [-5.97, -9.68, 37.16], [-8.63, -9.69, 37.16], [-7.29, -7.42, 37.16], [-5.97, -7.37, 34.98], [-8.62, -7.32, 34.98], [-7.31, -9.56, 34.97], [-5.97, -9.7, 32.8], [-8.65, -9.77, 32.71], [-7.27, -7.52, 32.76], [-5.97, -7.21, 30.54], [-8.6, -7.22, 30.71], [-7.31, -9.47, 30.71], [-2.0, -2.93, 41.5], [-4.67, -2.93, 41.44], [-3.29, -0.68, 41.44], [-2.0, -0.68, 39.35], [-4.67, -0.68, 39.36], [-3.3, -2.93, 39.36], [-2.0, -2.93, 37.16], [-4.66, -2.94, 37.16], [-3.31, -0.67, 37.16], [-2.0, -0.63, 34.98], [-4.64, -0.56, 35.01], [-3.32, -2.82, 34.97], [-2.0, -2.96, 32.77], [-4.68, -3.02, 32.74], [-3.28, -0.77, 32.81], [-2.0, -0.55, 30.59], [-4.65, -0.47, 30.8], [-3.36, -2.71, 30.7]], "largest_force_eV_per_A": 0.039}, "notes_on_the_results": {"warnings": ["The Fermi level has reached r²SCAN's own valence band, whose carriers hold it back, so the barriers are less sure. The edges are read just behind the relaxed atoms.", "The joined cell has rearranged, moving an atom of Cu in CuBr by 2.4 Å, and another search could end elsewhere.", "The crystals have begun to react or mix, and the values include that. These atoms have lost at least half of their shortest bonds to their own crystal, and are bonded to the other: 1 Br of CuBr (from Cu to Ni), 1 Cu of CuBr (from Br to Ni) and 1 Br of CuBr (from Cu to Ta).", "Alone, the slab of CuBr has rearranged, moving an atom of Cu by 1.2 Å. Its bare levels are that slab's, and the work is measured against it."]}, "run_times": ["structure search with the learned potential PET-MAD and D3 (186 atoms): 411 s on 16 vCPUs (Intel Xeon).", "r²SCAN+rVV10 potentials and edges of a bulk crystal in our DFT code (2 atoms): 6 s on 16 vCPUs (AMD EPYC).", "HSE06 band edges of a bulk crystal in our DFT code (2 atoms): 6 s on 16 vCPUs (AMD EPYC).", "r²SCAN+rVV10 relaxation of a slab in our DFT code, 3 runs (90 to 186 atoms): 57 to 1,537 s each on 16 vCPUs (Intel Xeon).", "r²SCAN+rVV10 single point of a slab in our DFT code (186 atoms): 475 s on 60 vCPUs (Intel Xeon).", "r²SCAN+rVV10 single point of a slab in our DFT code, 2 runs (90 to 96 atoms): 222 to 534 s each on 16 vCPUs (Intel Xeon)."]}